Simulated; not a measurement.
{"material": "P-4m2 AlInAs₂(001) [zincblende (100)] on P4/nmm SrTiN₂(001)", "family": "junctions of semiconductors and insulators", "design": {"substrate": "SrTiN2", "film": "AlInAs2", "fit": 1}, "method": "One abrupt interface between two stoichiometric slabs in vacuum, at 0 K, with the film strained to the substrate. Indices are on the axes of each space group's standard setting. Each crystal was relaxed beforehand in r²SCAN+rVV10 in VASP. The learned potential PET-MAD ranked its faces and endings, and with D3 chose the arrangement, and but for magnetic metals and some other magnets set the film's thinning and inner displacements and each slab's far face, which DFT holds as they are. r²SCAN+rVV10 in our DFT code (PAW, 480 eV, dipole correction) relaxed up to 6 Å on each side of the interface, and the same atoms of each slab alone, for up to three pairs of endings. The values are those of the pair with the highest work of separation less the cost of its two cuts, which is the potential's less what the bare slabs gain in DFT. Band edges are those of the unstrained bulk crystals in HSE06, plus any spin–orbit shift from r²SCAN in VASP, lined up by the atoms' potentials in each slab's middle, and followed to the interface along any field there.", "check_against_measurements": {"summary": "The valence offsets were compared with published measurements on 103 pairs, whatever face was measured, and the conduction offsets on 40, many of them derived from measured gaps. They were 0.91 and 0.93 eV off (root mean square). Half of the valence offsets were within 0.38 eV, but 19 missed by over 1 eV, and the worst by 3.9 eV. Sorted afterwards, those with a face that is said to be made neutral by a partly filled plane, or with a warning of a field, did no better than predicting no change, and those with a gap of over 6 eV were about 1.2 eV off. The work and the dipole are unchecked. About a fifth of the library was added after this comparison: most of its magnets, ordered alloys and semimetals, every crystal of over 24 atoms, and those with Pr, Nd or a noble gas.", "properties": {"valence offset": {"bar": "missed, with a mean error in a change of 0.92 eV, against a bar of 0.35 and 1.76 for predicting no change", "least_change_taken_as_resolved": "0.95 eV"}, "conduction offset": {"bar": "missed, with a mean error in a change of 0.70 eV, against a bar of 0.35 and 1.42 for predicting no change", "least_change_taken_as_resolved": "0.95 eV"}}}, "warnings": ["Under this face, AlInAs₂'s ordered cell has planes with unlike shares of In and Al, where a random alloy's are alike. So its bare levels and the values belong to this ordering and ending, and needn't be the alloy's.", "AlInAs₂ is a small ordered cell, which stands for a crystal whose mixed atoms are usually disordered. Its gap and band edges may differ from a random one's by a few tenths of an eV.", "Nothing tests how far the two crystals would react in time, or whether this interface could be grown. Other faces, endings or oxygen contents can give very different values."], "caution": "Some of these results are doubtful; see the notes after them.", "substrate": {"formula": "SrTiN2", "space_group": "P4/nmm", "lattice_lengths_A": [3.877, 3.877, 7.692], "face": "(001)", "cells_in_the_ending": 1, "outer_planes_before_relaxing": "SrN, Ti at 1.9 Å, N₂ at 2.6 Å", "on_the_relaxed_bare_face": "each element's outermost atom lies at a depth of 0.0 Å for Sr, 0.1 Å for N and 1.9 Å for Ti", "hse06_gap_eV": 1.92, "r2scan_rvv10_gap_without_spin_orbit_coupling_eV": 1.15, "spin_orbit_coupling_included": true, "bare_ionisation_energy_eV": 3.2, "bare_electron_affinity_eV": 1.29}, "film": {"formula": "AlInAs2", "space_group": "P-4m2", "lattice_lengths_A": [4.14, 4.14, 5.898], "face": "(001)", "cells_in_the_ending": 2, "outer_planes_before_relaxing": "In, As₂ at 1.6 Å, Al₂ at 2.9 Å", "on_the_relaxed_bare_face": "each element's outermost atom lies at a depth of 0.0 Å for In, 0.2 Å for As and 1.6 Å for Al", "note": "The lattice lengths are the unstrained crystal's, and the bare levels the strained film's.", "hse06_gap_eV": 1.4, "r2scan_rvv10_gap_without_spin_orbit_coupling_eV": 1.22, "spin_orbit_coupling_included": true, "bare_ionisation_energy_eV": 5.18, "bare_electron_affinity_eV": 3.78}, "fit": "4 cells of AlInAs₂(001) on 5 of SrTiN₂(001), with [010] along [120], in 75.2 Å² and 184 atoms; the film is strained by +4.7% and +4.7% in the plane and −5.2% along its normal", "values": {"valence_offset_eV": -0.65, "conduction_offset_eV": -1.17, "work_of_separation_J_per_m2": 0.77, "shortest_distance_across_A": 2.1, "interface_dipole_eV": 1.33, "alignment": "staggered (type II), with the lower conduction edge in AlInAs₂ and the higher valence edge in SrTiN₂"}, "standard_errors": {}, "definitions": {"valence_offset_eV": "The film's valence edge less the substrate's.", "conduction_offset_eV": "The film's conduction edge less the substrate's.", "work_of_separation_J_per_m2": "The energy to part the interface into two relaxed slabs, with the film still strained.", "shortest_distance_across_A": "The shortest distance between an atom of the substrate and one of the film.", "interface_dipole_eV": "How far joining raises the film's levels against the substrate's, from where a common vacuum level puts them."}, "search": ["the learned potential PET-MAD, with D3's dispersion, relaxed 32 placings, and has a work of separation of 0.85 J/m² for this one", "SrTiN₂ ends, before relaxing and in one cell of its face, in SrN, Ti at 1.9 Å, N₂ at 2.6 Å", "AlInAs₂(001) is made neutral by a partly filled outer plane, and ends, before relaxing and in 2 cells of its face, in In, As₂ at 1.6 Å, Al₂ at 2.9 Å", "AlInAs₂'s indices are on its ordered cell's axes, and its (001) is the (100) face of its parent zincblende"], "other_endings": [], "bonding": "shortest distance across 2.10 Å (In–N, the film's atom first); contacts within 1.17 times their covalent radii and 0.7 Å of both atoms' shortest: In–N 1.3 per nm² at 2.10 Å, As–Sr 5.3 per nm² at 3.25–3.57 Å, In–Sr 1.3 per nm² at 3.55 Å", "structure": {"cell_A": [[3.877, 7.754, 0.0], [-7.754, 3.877, 0.0], [0.0, 0.0, 57.6]], "symbols": "Sr N Ti N N Ti N Sr Sr N Ti N N Ti N Sr Sr N Ti N N Ti N Sr Sr N Ti N N Ti N Sr Sr N Ti N N Ti N Sr Sr N Ti N N Ti N Sr Sr N Ti N N Ti N Sr Sr N Ti N N Ti N Sr Sr N Ti N N Ti N Sr Sr N Ti N N Ti N Sr Sr N Ti N N Ti N Sr Sr N Ti N N Ti N Sr Sr N Ti N N Ti N Sr Sr N Ti N N Ti N Sr Sr N Ti N N Ti N Sr In As As Al Al As As In In As As Al Al As As In In As As Al Al As As In In As As Al Al As As In In As As Al Al As As In In As As Al Al As As In In As As Al Al As As In In As As Al Al As As In", "substrate_atoms": 120, "positions_from_the_learned_potential_A": [[-3.87, 5.82, 7.07], [-1.93, 3.88, 7.22], [-1.94, 3.88, 9.04], [-3.88, 3.88, 9.7], [-1.94, 5.82, 9.7], [-3.88, 5.82, 10.36], [-3.88, 5.82, 12.19], [-1.94, 3.88, 12.29], [-3.88, 5.82, 14.78], [-1.94, 3.88, 14.89], [-1.94, 3.88, 16.72], [-3.88, 3.88, 17.38], [-1.94, 5.82, 17.38], [-3.88, 5.82, 18.05], [-3.88, 5.82, 19.88], [-1.94, 3.88, 19.98], [-3.88, 5.82, 22.47], [-1.94, 3.88, 22.58], [-1.95, 3.88, 24.42], [-3.88, 3.86, 25.11], [-1.94, 5.82, 25.07], [-3.89, 5.82, 25.72], [-3.94, 5.87, 27.5], [-1.85, 3.96, 27.83], [-3.87, 9.7, 7.07], [-1.93, 7.75, 7.22], [-1.94, 7.76, 9.04], [-3.88, 7.76, 9.7], [-1.94, 9.7, 9.7], [-3.88, 9.69, 10.36], [-3.88, 9.69, 12.19], [-1.94, 7.75, 12.29], [-3.88, 9.69, 14.78], [-1.94, 7.75, 14.89], [-1.94, 7.75, 16.72], [-3.88, 7.75, 17.38], [-1.94, 9.69, 17.38], [-3.88, 9.69, 18.05], [-3.88, 9.69, 19.88], [-1.94, 7.75, 19.98], [-3.88, 9.69, 22.47], [-1.94, 7.75, 22.58], [-1.93, 7.75, 24.42], [-3.87, 7.76, 25.0], [-1.89, 9.69, 25.06], [-3.85, 9.69, 25.69], [-3.83, 9.69, 27.47], [-2.03, 7.66, 27.83], [0.01, 1.94, 7.07], [-5.81, 3.88, 7.22], [-5.81, 3.88, 9.04], [-0.0, 0.0, 9.7], [-5.82, 5.82, 9.7], [-0.0, 1.94, 10.36], [-0.0, 1.94, 12.19], [-5.82, 3.88, 12.29], [-0.0, 1.94, 14.78], [-5.82, 3.88, 14.89], [-5.82, 3.88, 16.72], [0.0, 0.0, 17.38], [-5.82, 5.82, 17.38], [-0.0, 1.94, 18.05], [-0.0, 1.94, 19.88], [-5.82, 3.88, 19.98], [-0.0, 1.94, 22.47], [-5.82, 3.88, 22.58], [-5.81, 3.88, 24.42], [-0.0, 0.0, 25.01], [-5.82, 5.82, 25.03], [-0.03, 1.95, 25.69], [-0.05, 1.95, 27.47], [-5.92, 4.08, 27.87], [0.01, 5.82, 7.07], [-5.81, 7.75, 7.22], [-5.81, 7.76, 9.04], [-0.0, 3.88, 9.7], [1.93, 5.82, 9.7], [-0.0, 5.82, 10.36], [-0.0, 5.82, 12.19], [1.94, 3.88, 12.29], [-0.0, 5.82, 14.78], [1.94, 3.88, 14.89], [1.94, 3.88, 16.72], [-0.0, 3.88, 17.38], [1.94, 5.82, 17.38], [-0.0, 5.82, 18.05], [-0.0, 5.82, 19.88], [1.94, 3.88, 19.98], [-0.0, 5.82, 22.47], [1.94, 3.88, 22.58], [1.94, 3.88, 24.41], [-0.01, 3.88, 25.0], [1.94, 5.82, 25.03], [0.02, 5.81, 25.72], [0.06, 5.76, 27.5], [1.94, 3.88, 27.89], [-3.87, 1.94, 7.07], [1.94, 7.75, 7.22], [1.94, 7.76, 9.04], [-0.0, 7.76, 9.7], [-1.94, 1.94, 9.7], [-3.88, 1.94, 10.36], [-0.0, 9.69, 12.19], [1.94, 7.75, 12.29], [-0.0, 9.69, 14.78], [1.94, 7.75, 14.89], [1.94, 7.75, 16.72], [-0.0, 7.75, 17.38], [-1.94, 1.94, 17.38], [-0.0, 9.69, 18.05], [-0.0, 9.69, 19.88], [1.94, 7.75, 19.98], [-0.0, 9.69, 22.47], [1.94, 7.75, 22.58], [1.93, 7.76, 24.42], [0.0, 7.78, 25.11], [-1.98, 1.95, 25.06], [-3.88, 1.94, 25.81], [-0.0, 9.69, 27.7], [2.05, 7.55, 27.87], [-1.93, 5.8, 50.53], [-4.15, 6.92, 50.39], [0.29, 4.7, 50.39], [-0.96, 2.9, 49.04], [-4.84, 4.84, 49.04], [-6.79, 5.79, 47.74], [-4.84, 9.69, 47.74], [-1.94, 5.81, 46.21], [-5.81, 7.74, 46.21], [-3.88, 6.77, 44.69], [0.0, 4.84, 44.69], [-0.97, 2.9, 43.42], [-4.85, 4.83, 43.42], [-6.78, 5.81, 42.14], [-4.85, 9.68, 42.14], [-1.94, 5.81, 40.63], [-5.81, 7.74, 40.63], [-3.88, 6.77, 39.1], [0.0, 4.84, 39.1], [-0.97, 2.9, 37.83], [-4.85, 4.83, 37.83], [-6.78, 5.81, 36.56], [-4.85, 9.68, 36.56], [-1.94, 5.81, 35.04], [-5.81, 7.74, 35.04], [-3.89, 6.82, 33.41], [0.01, 4.79, 33.41], [-1.05, 2.78, 32.16], [-4.83, 4.75, 32.19], [-6.86, 5.53, 30.81], [2.97, 6.08, 30.8], [-5.82, 7.74, 31.46], [-3.87, 11.61, 50.53], [1.67, 8.85, 50.39], [-1.65, 10.51, 50.39], [-2.9, 8.71, 49.04], [0.97, 6.78, 49.04], [-0.97, 7.73, 47.74], [-2.9, 3.88, 47.74], [-3.88, 11.62, 46.21], [0.0, 9.68, 46.21], [1.94, 8.71, 44.69], [-1.94, 10.65, 44.69], [-2.91, 8.71, 43.42], [0.97, 6.77, 43.42], [-0.97, 7.74, 42.14], [-2.91, 3.87, 42.14], [-3.88, 11.62, 40.63], [0.0, 9.68, 40.63], [1.94, 8.71, 39.1], [-1.94, 10.65, 39.1], [-2.91, 8.71, 37.83], [0.97, 6.77, 37.83], [-0.97, 7.74, 36.56], [-2.91, 3.87, 36.56], [-3.88, 11.62, 35.04], [0.0, 9.68, 35.04], [1.92, 8.7, 33.54], [-5.79, 2.91, 33.54], [-2.83, 8.83, 32.16], [0.95, 6.86, 32.19], [-1.08, 7.57, 30.85], [-2.8, 4.05, 30.85], [0.0, 9.69, 29.86]], "relaxed_positions_A": [[-3.87, 5.82, 7.07], [-1.93, 3.88, 7.22], [-1.94, 3.88, 9.04], [-3.88, 3.88, 9.7], [-1.94, 5.82, 9.7], [-3.88, 5.82, 10.36], [-3.88, 5.82, 12.19], [-1.94, 3.88, 12.29], [-3.88, 5.82, 14.78], [-1.94, 3.88, 14.89], [-1.94, 3.88, 16.72], [-3.88, 3.88, 17.38], [-1.94, 5.82, 17.38], [-3.88, 5.82, 18.05], [-3.88, 5.82, 19.88], [-1.94, 3.88, 19.98], [-3.88, 5.82, 22.47], [-1.94, 3.88, 22.58], [-1.95, 3.88, 24.41], [-3.88, 3.85, 25.11], [-1.94, 5.82, 25.06], [-3.89, 5.82, 25.72], [-3.92, 5.85, 27.51], [-1.86, 3.97, 27.77], [-3.87, 9.7, 7.07], [-1.93, 7.75, 7.22], [-1.94, 7.76, 9.04], [-3.88, 7.76, 9.7], [-1.94, 9.7, 9.7], [-3.88, 9.69, 10.36], [-3.88, 9.69, 12.19], [-1.94, 7.75, 12.29], [-3.88, 9.69, 14.78], [-1.94, 7.75, 14.89], [-1.94, 7.75, 16.72], [-3.88, 7.75, 17.38], [-1.94, 9.69, 17.38], [-3.88, 9.69, 18.05], [-3.88, 9.69, 19.88], [-1.94, 7.75, 19.98], [-3.88, 9.69, 22.47], [-1.94, 7.75, 22.58], [-1.93, 7.75, 24.41], [-3.87, 7.75, 25.02], [-1.89, 9.69, 25.07], [-3.85, 9.68, 25.7], [-3.83, 9.68, 27.49], [-2.02, 7.66, 27.76], [0.01, 1.94, 7.07], [-5.81, 3.88, 7.22], [-5.81, 3.88, 9.04], [-0.0, 0.0, 9.7], [-5.82, 5.82, 9.7], [-0.0, 1.94, 10.36], [0.0, 1.94, 12.19], [-5.82, 3.88, 12.29], [0.0, 1.94, 14.78], [-5.82, 3.88, 14.89], [-5.82, 3.88, 16.72], [0.0, 0.0, 17.38], [-5.82, 5.82, 17.38], [0.0, 1.94, 18.05], [0.0, 1.94, 19.88], [-5.82, 3.88, 19.98], [0.0, 1.94, 22.47], [-5.82, 3.88, 22.58], [-5.81, 3.88, 24.41], [-0.0, -0.0, 25.03], [-5.82, 5.81, 25.05], [-0.03, 1.95, 25.7], [-0.04, 1.95, 27.49], [-5.92, 4.06, 27.76], [0.01, 5.82, 7.07], [-5.81, 7.75, 7.22], [-5.81, 7.76, 9.04], [-0.0, 3.88, 9.7], [1.93, 5.82, 9.7], [-0.0, 5.82, 10.36], [0.0, 5.82, 12.19], [1.94, 3.88, 12.29], [0.0, 5.82, 14.78], [1.94, 3.88, 14.89], [1.94, 3.88, 16.72], [0.0, 3.88, 17.38], [1.94, 5.82, 17.38], [0.0, 5.82, 18.05], [0.0, 5.82, 19.88], [1.94, 3.88, 19.98], [0.0, 5.82, 22.47], [1.94, 3.88, 22.58], [1.94, 3.88, 24.4], [-0.01, 3.88, 25.02], [1.94, 5.82, 25.05], [0.01, 5.81, 25.72], [0.04, 5.78, 27.51], [1.94, 3.88, 27.72], [-3.87, 1.94, 7.07], [1.94, 7.75, 7.22], [1.94, 7.76, 9.04], [-0.0, 7.76, 9.7], [-1.94, 1.94, 9.7], [-3.88, 1.94, 10.36], [0.0, 9.69, 12.19], [1.94, 7.75, 12.29], [0.0, 9.69, 14.78], [1.94, 7.75, 14.89], [1.94, 7.75, 16.72], [0.0, 7.75, 17.38], [-1.94, 1.94, 17.38], [0.0, 9.69, 18.05], [0.0, 9.69, 19.88], [1.94, 7.75, 19.98], [0.0, 9.69, 22.47], [1.94, 7.75, 22.58], [1.94, 7.75, 24.41], [0.0, 7.78, 25.11], [-1.98, 1.94, 25.07], [-3.88, 1.94, 25.78], [-0.0, 9.69, 27.71], [2.04, 7.57, 27.76], [-1.94, 5.8, 50.56], [-4.15, 6.92, 50.42], [0.29, 4.7, 50.42], [-0.97, 2.9, 49.06], [-4.84, 4.84, 49.07], [-6.79, 5.8, 47.77], [-4.84, 9.7, 47.77], [-1.94, 5.81, 46.24], [-5.82, 7.75, 46.24], [-3.88, 6.78, 44.72], [-0.0, 4.84, 44.72], [-0.97, 2.9, 43.45], [-4.85, 4.84, 43.45], [-6.79, 5.81, 42.17], [-4.85, 9.69, 42.17], [-1.94, 5.81, 40.65], [-5.82, 7.75, 40.65], [-3.88, 6.78, 39.13], [-0.0, 4.84, 39.13], [-0.97, 2.9, 37.86], [-4.85, 4.84, 37.86], [-6.79, 5.81, 36.58], [-4.85, 9.69, 36.58], [-1.94, 5.81, 35.07], [-5.82, 7.75, 35.07], [-3.87, 6.81, 33.48], [-0.0, 4.8, 33.48], [-1.06, 2.8, 32.2], [-4.82, 4.76, 32.22], [-6.88, 5.5, 30.87], [3.01, 6.11, 30.87], [-5.82, 7.75, 31.27], [-3.87, 11.61, 50.56], [1.67, 8.86, 50.42], [-1.65, 10.51, 50.42], [-2.9, 8.72, 49.06], [0.97, 6.78, 49.07], [-0.97, 7.74, 47.77], [-2.9, 3.88, 47.77], [-3.88, 11.62, 46.24], [0.0, 9.69, 46.24], [1.94, 8.71, 44.72], [-1.94, 10.65, 44.72], [-2.91, 8.71, 43.45], [0.97, 6.78, 43.45], [-0.97, 7.75, 42.17], [-2.91, 3.87, 42.17], [-3.88, 11.62, 40.65], [0.0, 9.69, 40.65], [1.94, 8.71, 39.13], [-1.94, 10.65, 39.13], [-2.91, 8.71, 37.86], [0.97, 6.78, 37.86], [-0.97, 7.75, 36.58], [-2.91, 3.87, 36.58], [-3.88, 11.62, 35.07], [0.0, 9.69, 35.07], [1.91, 8.7, 33.59], [-5.79, 2.92, 33.59], [-2.82, 8.82, 32.2], [0.94, 6.86, 32.22], [-1.09, 7.57, 30.88], [-2.79, 4.05, 30.88], [-0.0, 9.69, 29.81]], "largest_force_eV_per_A": 0.037}, "notes_on_the_results": {"warnings": ["AlInAs₂'s bare levels, and so the dipole, are those of its partly filled plane, and may be far from a real surface's. So may the line-up, where the crystals hardly bond.", "The joined cell has rearranged, moving an atom of In in AlInAs₂ by 1.8 Å, and another search could end elsewhere."]}, "run_times": ["structure search with the learned potential PET-MAD and D3 (184 atoms): 277 s on 16 vCPUs (AMD EPYC).", "r²SCAN+rVV10 potentials and edges of a bulk crystal in our DFT code, 2 runs (4 to 8 atoms): 4 to 14 s each on 16 vCPUs (AMD EPYC).", "HSE06 band edges of a bulk crystal in our DFT code, 2 runs (4 to 8 atoms): 4 to 7 s each on 16 vCPUs (AMD EPYC).", "r²SCAN+rVV10 relaxation of a slab in our DFT code, 3 runs (64 to 184 atoms): 67 to 510 s each on 16 vCPUs (AMD EPYC, Intel Xeon).", "r²SCAN+rVV10 single point of a slab in our DFT code (184 atoms): 399 s on 60 vCPUs (Intel Xeon).", "r²SCAN+rVV10 single point of a slab in our DFT code, 2 runs (64 to 120 atoms): 76 to 148 s each on 16 vCPUs (AMD EPYC)."]}